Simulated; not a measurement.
{"formula": "Lu3RuO7", "space_group": "Amm2", "property": "effective masses", "method": {"name": "r²SCAN without spin–orbit coupling or phonons, as the bare bands' conductivity masses, averaged over each edge's carriers at 300 K", "program": "The DFT code and BoltzTraP2 26.3.1", "known_error": "We have no test on magnets or on bands as narrow as its electrons' and holes', whose masses depend strongly on the functional, and whose real carriers often hop as small polarons."}, "notes": ["A carrier's mass is the harmonic mean over directions.", "The distance to the next band is the least at one k-point, among the states within 0.1 eV of the edge.", "The masses are averaged over magnetic domains.", "r²SCAN puts lutetium's filled 4f level too high, so it may form the valence top here or mix into it, where a real crystal's doesn't.", "The moments are held in their order, which a real crystal may have lost at 300 K. Another order, even of nearly the same energy, can halve or double a heavy mass.", "The remaining notes are on the crystal's structure and ground state.", "r²SCAN can choose the wrong magnetic order, or give one to a crystal that really has none."], "caution": "Some of these results are doubtful; see the notes after them.", "structure": {"cell": {"a": 7.199, "b": 10.224, "c": 7.316}, "sites": [["Lu", "4c", 0.2469, 0, 0], ["Lu", "4d", 0, 0.2225, 0.3291], ["Lu", "4e", 0.5, 0.2314, 0.752], ["Ru", "4c", 0.2514, 0, 0.5438], ["O", "2a", 0, 0, 0.4568], ["O", "2b", 0.5, 0, 0.6416], ["O", "4d", 0, 0.1356, 0.0605], ["O", "4e", 0.5, 0.1334, 0.0199], ["O", "8f", 0.2132, 0.1288, 0.7417], ["O", "8f", 0.2904, 0.1333, 0.3675]], "relaxed_in": "r²SCAN", "starting_structure": "a guess, made by putting other elements into another crystal's structure, and relaxing or resizing it with learned potentials"}, "values": {"electron_mass_mₑ": 4.2, "electron_masses_by_direction_mₑ": {"along a": 2.2, "along b": 6.1, "along c": 9.6}, "electron_density_of_states_mass_mₑ": 5.4, "effective_density_of_conduction_states_at_300_K_per_cm3": 3.1e+20, "distance_to_the_next_conduction_band_of_its_spin_eV": 0.0, "hole_mass_mₑ": 12, "hole_masses_by_direction_mₑ": {"along c": 8.8, "along b": 9.6, "along a": 25}, "hole_density_of_states_mass_mₑ": 16, "effective_density_of_valence_states_at_300_K_per_cm3": 1.6e+21, "distance_to_the_next_valence_band_of_its_spin_eV": 0.0}, "ground_state": {"method": "r²SCAN", "program": "dft", "energy_above_hull_meV_per_atom": 0, "magnetic_order": "antiferromagnetic"}, "notes_on_the_results": {"notes": ["The gap of these bands, 1.18 eV, is well under HSE06's, 2.44, so their edges may be other states than the real ones, or have other shapes.", "The magnetic cell is twice as large as the crystal's primitive cell. That folds the bands, so the next band can be the same one, brought from another wavevector.", "The remaining notes are on the crystal's structure and ground state.", "The crystal's relaxation began in space group Cmcm with 22 atoms in the primitive cell, and didn't keep that symmetry.", "Without a U, the gap in r²SCAN of a compound with moments on an open d shell can be several times too narrow.", "The ground state leaves out spin–orbit coupling, which is strong on Ru, and can change or remove the moments, and with them the order and any gap."]}, "run_times": {"this_property": ["r²SCAN single point with band energies, 12 runs (44 atoms, 108 k-points, spin-polarised): from 81 s (bands at 1 k-point) to 5.2 min (bands at 131 k-points) on 16 vCPUs (AMD EPYC), summing to 47 min.", "BoltzTraP2, band interpolation and Boltzmann transport (44 atoms, 24 bands, 500 irreducible k-points): 6 s on 4 vCPUs (AMD EPYC).", "Together these used 13 vCPU-hours."]}}